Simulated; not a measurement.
{"series": "Local modes of B on a site of Ga paired with another defect, in zinc-blende GaAs", "what_changes": "the partner, with the pair's charge", "about": "These values are gathered from the members' own records, and the series may have further members that aren't given here. A pair of members is compared in the methods that have both. The methods disagree on it if two put it in opposite orders, each by more than any stated margin, and it's otherwise too close to tell if one is within that margin. Signs are counted likewise. A percentage is null where the mean size is within the margin. Agreement between methods doesn't show that they're right.", "quantities": [{"quantity": "the harmonic wavenumber of the highest local vibrational mode of the defect's light atoms and their neighbours, in cm⁻¹", "methods_and_checks": ["Plane-wave PAW DFT in VASP, by finite displacements, in cells of 64 to 224 sites. Each method relaxes the defect itself, on one fixed lattice. A mode counts as local only outside the host's phonon bands, so a defect with none may still vibrate faster than one whose mode lies in a gap between them. Another method's value is for the mode that is highest in r²SCAN, though it may not be that method's own highest. It's r²SCAN's value times their ratio, which may be from a smaller cell or fewer k-points. A small v is a vacancy. For modes of heavier atoms, r²SCAN passed a check against 45 measured lines in semiconductors, with none in an oxide. It found no mode for one. Its harmonic values of the rest were 2.0% off on average and 9% at worst, and its changes between defects in one host were 8% off, with the right sign in 269 of the 270 that were over 3%. HSE06 was about 2% off, and PBEsol and RPBE 3 to 4% too low."], "members": [{"member": "B_Ga–v_As(+1)", "note": "In r²SCAN it lies 115% above the host's phonon bands. The light atom with the largest share is B (93%), which is nearest to As at 2.06 Å and As at 2.06 Å.", "r²SCAN": 613.0, "HSE06": 629.0, "PBEsol": 620.0, "RPBE": 634.0}, {"member": "B_Ga–v_As(+3)", "note": "In r²SCAN it lies 115% above the host's phonon bands. The light atom with the largest share is B (93%), which is nearest to As at 2.06 Å and As at 2.06 Å.", "r²SCAN": 614.0, "HSE06": 634.0, "PBEsol": 616.0, "RPBE": 635.0}, {"member": "B_Ga–v_Ga(-1)", "note": "In r²SCAN it lies 75% above the host's phonon bands. The light atom with the largest share is B (94%), which is nearest to As at 2.14 Å and As at 2.18 Å.", "r²SCAN": 499.0, "HSE06": 520.0, "PBEsol": 504.0, "RPBE": 516.0}, {"member": "B_Ga–v_Ga(-3)", "note": "In r²SCAN it lies 85% above the host's phonon bands. The light atom with the largest share is B (94%), which is nearest to As at 2.14 Å and As at 2.16 Å.", "r²SCAN": 526.0, "HSE06": 550.0, "PBEsol": 532.0, "RPBE": 536.0}, {"member": "B_Ga–O_As(+1)", "note": "In r²SCAN it lies 353% above the host's phonon bands. The light atom with the largest share is B (61%), which is nearest to O at 1.31 Å and As at 2.15 Å. Its form may be metastable in r²SCAN.", "r²SCAN": 1291.0, "HSE06": 1310.0, "PBEsol": 1268.0, "RPBE": 1184.0}, {"member": "B_Ga–O_As(-1)", "note": "In r²SCAN it lies 363% above the host's phonon bands. The light atom with the largest share is B (60%), which is nearest to O at 1.30 Å and As at 2.13 Å.", "r²SCAN": 1321.0, "HSE06": 1335.0, "PBEsol": 1271.0, "RPBE": 1222.0}, {"member": "B_Ga–Mg_Ga(-1)", "note": "In r²SCAN it lies 85% above the host's phonon bands. The light atom with the largest share is B (94%), which is nearest to As at 2.14 Å and As at 2.15 Å.", "r²SCAN": 528.0, "HSE06": 552.0, "PBEsol": 535.0, "RPBE": 549.0}, {"member": "B_Ga–Cu_Ga(-1)", "note": "In r²SCAN it lies 81% above the host's phonon bands. The light atom with the largest share is B (94%), which is nearest to As at 2.15 Å and As at 2.17 Å. A small gap between its levels may soften it.", "r²SCAN": 516.0, "HSE06": 546.0, "PBEsol": 526.0, "RPBE": 538.0}, {"member": "B_Ga–Cu_Ga(-2)", "note": "In r²SCAN it lies 80% above the host's phonon bands. The light atom with the largest share is B (94%), which is nearest to As at 2.15 Å and As at 2.17 Å.", "r²SCAN": 514.0, "HSE06": 538.0, "PBEsol": 520.0, "RPBE": 530.0}, {"member": "B_Ga–Zn_Ga(-1)", "note": "In r²SCAN it lies 79% above the host's phonon bands. The light atom with the largest share is B (94%), which is nearest to As at 2.16 Å and As at 2.17 Å.", "r²SCAN": 510.0, "HSE06": 535.0, "PBEsol": 513.0, "RPBE": 527.0}, {"member": "As_Ga–B_Ga(+1)", "note": "In r²SCAN it lies 75% above the host's phonon bands. The light atom with the largest share is B (93%), which is nearest to As at 2.15 Å and As at 2.16 Å.", "r²SCAN": 501.0, "HSE06": 526.0, "PBEsol": 509.0, "RPBE": 522.0}, {"member": "As_Ga–B_Ga(+2)", "note": "In r²SCAN it lies 81% above the host's phonon bands. The light atom with the largest share is B (94%), which is nearest to As at 2.16 Å and As at 2.16 Å.", "r²SCAN": 517.0, "HSE06": 539.0, "PBEsol": 524.0, "RPBE": 530.0}, {"member": "As_Ga–B_Ga(0)", "note": "In r²SCAN it lies 83% above the host's phonon bands. The light atom with the largest share is B (93%), which is nearest to As at 2.12 Å and As at 2.14 Å.", "r²SCAN": 521.0, "HSE06": 538.0, "PBEsol": 517.0, "RPBE": 524.0}, {"member": "B_Ga–Sn_Ga(+1)", "note": "In r²SCAN it lies 76% above the host's phonon bands. The light atom with the largest share is B (94%), which is nearest to As at 2.17 Å and As at 2.17 Å.", "r²SCAN": 501.0, "HSE06": 531.0, "PBEsol": 511.0, "RPBE": 520.0}, {"member": "B_Ga–Te_As(+1)", "note": "In r²SCAN it lies 83% above the host's phonon bands. The light atom with the largest share is B (93%), which is nearest to As at 2.15 Å and As at 2.15 Å.", "r²SCAN": 521.0, "HSE06": 534.0, "PBEsol": 515.0, "RPBE": 530.0}], "agreement": {"margin": 10.0, "all methods": {"on_each_member's_sign": {"agree": 15, "disagree": 0}, "on_each_pair's_order": {"agree": 63, "disagree": 0, "too_close_to_tell": 42}}, "HSE06 against r²SCAN": {"on_each_member's_sign": {"agree": 15, "disagree": 0}, "on_each_pair's_order": {"agree": 71, "disagree": 0, "too_close_to_tell": 34}, "mean_difference": 21.6, "mean_absolute_difference_as_percent_of_the_mean_size": 3.4, "mean_absolute_difference_in_changes_between_members_as_percent_of_their_mean_size": 2.8}, "PBEsol against r²SCAN": {"on_each_member's_sign": {"agree": 15, "disagree": 0}, "on_each_pair's_order": {"agree": 69, "disagree": 0, "too_close_to_tell": 36}, "mean_difference": -0.8, "mean_absolute_difference_as_percent_of_the_mean_size": 1.6, "mean_absolute_difference_in_changes_between_members_as_percent_of_their_mean_size": 6.6}, "RPBE against r²SCAN": {"on_each_member's_sign": {"agree": 15, "disagree": 0}, "on_each_pair's_order": {"agree": 66, "disagree": 0, "too_close_to_tell": 39}, "mean_difference": 0.267, "mean_absolute_difference_as_percent_of_the_mean_size": 4.4, "mean_absolute_difference_in_changes_between_members_as_percent_of_their_mean_size": 15.7}}}]}